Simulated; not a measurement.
{"formula": "La2AgGa10", "space_group": "I4/mmm", "property": "Bader charges", "method": {"name": "r²SCAN, with Bader's analysis of the density", "program": "our DFT code", "known_error": "In our tests on over 100 crystals, our DFT code's and VASP's mean charges of an element differed by 0.01 e in the median, and by about 0.3 e at most, in perchlorates, where our DFT code's match a calculation with all the electrons."}, "notes": ["Sites are numbered by element in the order of the structure's list, and are given only where an element's atoms differ by 0.05 e or more.", "A Bader charge is not an oxidation state: in a salt it's usually smaller, and in an alloy it also counts how the atoms share the space.", "Our own script averages the atoms' charges, and gives any maximum of the density on a bond between two like atoms of a non-metal or metalloid to those atoms.", "Electrons between the atoms, as in an electride, count as an atom's unless the density has a maximum there."], "structure": {"cell": {"a": 4.511, "c": 25.608}, "sites": [["La", "4e", 0, 0, 0.1476], ["Ag", "2a", 0, 0, 0], ["Ga", "4d", 0, 0.5, 0.25], ["Ga", "4e", 0, 0, 0.3014], ["Ga", "4e", 0, 0, 0.397], ["Ga", "8g", 0, 0.5, 0.0526]], "relaxed_in": "r²SCAN", "starting_structure": "a guess, made by putting other elements into another crystal's structure, and relaxing or resizing it with learned potentials"}, "values": {"mean_charges_e": {"La": 1.49, "Ag": -0.59, "Ga": -0.24}, "charges_of_unlike_sites_e": {"Ga1": -0.3, "Ga2": -0.41, "Ga3": -0.42, "Ga4": -0.03}, "mean_basin_volumes_Å3": {"La": 23.5, "Ag": 19.4, "Ga": 19.4}}, "ground_state": {"method": "r²SCAN", "program": "our DFT code", "energy_above_hull_meV_per_atom": 0, "magnetic_order": "none"}, "run_times": {"this_property": ["Our DFT code, r²SCAN single point with Bader charges (13 atoms, 400 k-points): 41 s on 4 vCPUs (AMD EPYC)."]}}